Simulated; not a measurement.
{"formula": "Nb4SbS8", "space_group": "P6_3/mmc", "property": "plasma frequency and Fermi velocity", "method": {"name": "r²SCAN", "program": "The DFT code and BoltzTraP2 26.3.1", "known_error": "In our tests on 28 metals, its plasma frequencies missed the measured ones by 13% in the median and were mostly too high, most of all in the magnets Fe and FeSn, at 1.7 and 2.6 times the measured."}, "notes": ["BoltzTraP2 interpolated the bands from 600 irreducible k-points. The sums over the Fermi surface are at 300 K, without spin–orbit coupling. The plasma frequency is Drude's, unscreened. All electrons are taken to have one mean free path λ, which isn't calculated. Correlations that make electrons heavier are left out."], "structure": {"cell": {"a": 6.733, "c": 13.753}, "sites": [["Nb", "2b", 0, 0, 0.25], ["Nb", "6h", 0.494, 0.988, 0.25], ["Sb", "2a", 0, 0, 0], ["S", "4f", "1/3", "2/3", 0.1346], ["S", "12k", 0.1685, 0.337, 0.638]], "relaxed_in": "r²SCAN", "starting_structure": "a guess, made by putting other elements into another crystal's structure, and relaxing or resizing it with learned potentials"}, "values": {"plasma_frequency_eV": 1.96, "rms_fermi_velocity_1e5_m_per_s": 3.3, "resistivity_times_mean_free_path_1e-16_ohm_m2": 43.8, "lowest_plasma_frequency_eV": 0.61, "highest_plasma_frequency_eV": 2.36, "resistivity_times_mean_free_path_along_best_axis_1e-16_ohm_m2": 30.2, "resistivity_times_mean_free_path_along_worst_axis_1e-16_ohm_m2": 438}, "ground_state": {"method": "r²SCAN", "program": "dft", "energy_above_hull_meV_per_atom": 0, "magnetic_order": "none"}, "notes_on_the_results": {"notes": ["The plasma frequency is 2.36 eV in the ab plane and 0.61 along c, with a root mean square of 1.96. On their own k-mesh, these sums have 0.28 states per eV and atom at the Fermi level.", "The resistivity times λ is 30.2 × 10⁻¹⁶ Ω m² in the ab plane and 438 along c, with a harmonic mean of 43.8."]}, "run_times": {"this_property": ["r²SCAN single point with band energies, 9 runs (26 atoms, 108 k-points): from 12 s (bands at 24 k-points) to 1.7 min (bands at 320 k-points) on 16 vCPUs (AMD EPYC), summing to 6.9 min.", "BoltzTraP2, band interpolation and Boltzmann transport, 5 runs (26 atoms, 6 bands): from 2 s (24 irreducible k-points) to 5 s (600 irreducible k-points) on 4 vCPUs (Intel Xeon), summing to 14 s.", "Together these used 1.9 vCPU-hours."]}}